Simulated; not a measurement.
{"formula": "Ba2VS3F2", "space_group": "Pnma", "property": "effective masses", "method": {"name": "r²SCAN without spin–orbit coupling or phonons, as the bare bands' conductivity masses, averaged over each edge's carriers at 300 K", "program": "The DFT code and BoltzTraP2 26.3.1", "known_error": "We have no test on magnets or on bands as narrow as its electrons' and holes', whose masses depend strongly on the functional, and whose real carriers often hop as small polarons."}, "notes": ["A carrier's mass is the harmonic mean over directions.", "The distance to the next band is the least at one k-point, among the states within 0.1 eV of the edge.", "A density-of-states mass is that of one band with both spins which would hold as many carriers.", "The moments are held in their order, which a real crystal may have lost at 300 K. Another order, even of nearly the same energy, can halve or double a heavy mass.", "Values are capped at 50 mₑ. A heavier mass is only rough, and the interpolation's noise can make it far too light.", "Coordinates of k are in the reciprocal axes of the conventional cell.", "The remaining notes are on the crystal's structure and ground state.", "r²SCAN can choose the wrong magnetic order, or give one to a crystal that really has none."], "caution": "Some of these results are doubtful; see the notes after them.", "values": {"electron_mass_mₑ": 9.3, "electron_masses_by_direction_mₑ": {"along a": 4.2, "along c": 12, "along b": "over 50"}, "electron_density_of_states_mass_mₑ": 12, "effective_density_of_conduction_states_at_300_K_per_cm3": 1.1e+21, "conduction_bottom_at": "near k = (0.31, 0.08, 0.36)", "distance_to_the_next_conduction_band_of_its_spin_eV": 0.0, "distance_to_the_conduction_bottom_of_the_other_spin_eV": 0.66, "hole_mass_mₑ": 29, "hole_masses_by_direction_mₑ": {"along a": 16, "along c": 33, "along b": "over 50"}, "hole_density_of_states_mass_mₑ": 15, "effective_density_of_valence_states_at_300_K_per_cm3": 1.5e+21, "valence_top_at": "near k = (0.31, 0.08, 0.36)", "distance_to_the_next_valence_band_of_its_spin_eV": 0.0, "distance_to_the_valence_top_of_the_other_spin_eV": 1.19}, "structure": {"cell": {"a": 6.168, "b": 18.707, "c": 6.394}, "sites": [["Ba", "8d", 0.2489, 0.0784, 0.0027], ["V", "4c", 0.3369, 0.25, 0.4053], ["S", "4c", 0.2089, 0.25, 0.0739], ["S", "8d", 0.2494, 0.1446, 0.5198], ["F", "8d", -0.0002, 0.4999, 0.749]], "relaxed_in": "r²SCAN", "starting_structure": "a guess, made by putting other elements into another crystal's structure, and relaxing or resizing it with learned potentials"}, "ground_state": {"method": "r²SCAN", "program": "dft", "energy_above_hull_meV_per_atom": 0, "magnetic_order": "ferromagnetic", "kind_of_order_is_decided_in_this_method": false}, "notes_on_the_results": {"notes": ["Electrons, whose edge lies at a point near k = (0.31, 0.08, 0.36): 4.25 mₑ along a, 11.7 along c and 300 along b, with a harmonic mean of 9.26. Their density-of-states mass, that of one band with both spins which would hold as many carriers as all their valleys do, is 12.1 mₑ. At the edge's own wavevector, the next band of its spin lies 0.01 eV higher. Among the states within 0.1 eV of the edge, that vertical distance falls to zero. The other spin's edge lies about 0.66 eV higher.", "Holes, whose edge lies at a point near k = (0.31, 0.08, 0.36): 16.1 mₑ along a, 32.9 along c and 88 along b, with a harmonic mean of 28.9. Their density-of-states mass, that of one band with both spins which would hold as many carriers as all their valleys do, is 15.3 mₑ. At the edge's own wavevector, the next band of its spin lies 0.01 eV lower. Among the states within 0.1 eV of the edge, that vertical distance falls to zero. The other spin's edge lies about 1.19 eV lower.", "The gap of these bands, 0.76 eV, is well under HSE06's, 2.27, but HSE06 can overstate the gaps of such compounds, so either may be the nearer.", "The remaining notes are on the crystal's structure and ground state.", "The magnetic order is undecided, since the lowest states are too close to rank with confidence.", "Without a U, the gap in r²SCAN of a compound with moments on an open d shell can be several times too narrow."]}, "run_times": {"this_property": ["r²SCAN single point with band energies, 7 runs (32 atoms, 50 k-points, spin-polarised): from 26 s (bands at 2 k-points) to 3.7 min (bands at 320 k-points) on 16 vCPUs (AMD EPYC), summing to 14 min.", "BoltzTraP2, band interpolation and Boltzmann transport (32 atoms, 8 bands, 461 irreducible k-points): 9 s on 4 vCPUs (AMD EPYC).", "Together these used 3.7 vCPU-hours."]}}